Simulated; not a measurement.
{"film": "amorphous In–Ga–Zn oxide (In:Ga:Zn = 1:3:2)", "defect": "an added N₂ molecule", "series": "N₂ molecules in amorphous In–Ga–Zn oxide (In:Ga:Zn = 1:3:2), from site to site", "method": "Plane-wave PAW DFT in our DFT code, at the one k-point (¼, ¼, ¼) and at the film's own fixed lattice. r²SCAN found the structures, with the middle of a smooth cutoff at 330 eV in the searches and then at 540 eV. HSE06, DD-PBE0 and HISS are single points at those structures, at 510 eV. DD-PBE0 has 1/ε∞ = 0.294 of exact exchange, by the film's calculated ε∞, and HISS is a double range-separated hybrid. An even number of electrons was relaxed without spin, and then tested for a lower magnetic state in r²SCAN, but not in the hybrids. \"HSE06, relaxed\" is no single point, but has each structure converged again in HSE06. At each charge DFT relaxed starting structures about the site. Where a first round of those gave a form of the wanted sort, with an even number of electrons, a learned potential proposed more. The lowest form of that sort was taken, which needn't be the lowest in the cell. Where hops were searched, it then settled, step by step, into any lower minimum that it reaches with its charge kept, either over less than 0.2 eV or, if that minimum is no hop away, by a way no higher than its lowest hop. The film wasn't annealed about it. Only whole, neutral N₂ was searched. The first starts lay within about 3.5 Å of the chosen O, and were followed wherever they relaxed to. No dispersion correction was added, which would lower a molecule's energy in the film. Its turning and rattling are treated as harmonic vibrations, which is crude in a wide void. A hop moves the defect by over 1.5 Å, or changes which anions are bonded to each other. It keeps its charge all the way, and in r²SCAN has a barrier back of at least 0.15 eV. Ways on which the charge leaves for a band weren't aimed at, and don't count. A hop may only cross the void that it's in, and leaving that can take several times as much, so the lowest doesn't show how mobile it is. It starts beside its cell's widest void, so the barriers to leaving that are probably higher than those between narrower places. A hop's barrier is r²SCAN's highest saddle over the start, with no zero-point energy or correction for images. Where it has several, those within 0.1 eV of that one were tested too, and some lower ones, as where its prefactor is large. Its rate adds the waiting time over any of them that lengthens the wait by a quarter or more in some method. An untested one may still be the slowest. A rate is along that one way, and counts no time in any minimum but the start. A hop's end may fall further. A single hop may be undone, so these aren't the activation energies of diffusion. Climbing-image nudged elastic bands (NEBs) ran towards the likeliest neighbouring minima. A saddle was sought at each hump, and any that converged was relaxed down both sides, until saddles, or NEBs with no hump, joined the two ends, or a few rounds had run. The lowest hops found are given, with each sort of end in turn. Rates are from harmonic transition-state theory with quantum modes and no thermal expansion, times Skodje and Truhlar's tunnelling factor for a parabolic barrier. A prefactor is one saddle's rate divided by exp(−barrier/kT), so it includes the zero-point energy, which the barrier leaves out. Every method's rate has r²SCAN's prefactor, in which any other mode within 15 cm⁻¹ of zero counts as 15. The modes are the whole cell's, at the lower cutoff. Structures and charges are r²SCAN's. A way that was still unjoined after a few rounds of NEBs was dropped, unless those put it under every joined hop, in which case more were run. In, Ga and Zn count as bonded to O, F or N within 2.65, 2.35 and 2.5 Å, and to Cl within 0.35 more. Two anions are bonded within 2.1 Å, or 2.3 with Cl. A metal's count of O leaves out an added O₂. Its bond to O is broken or made if it passes that length by 0.15 Å on both sides.", "film's_making": "The film is modelled by 8 cubic, periodic and stoichiometric cells of 168 atoms, with no surface and no hydrogen of their own. A learned potential cooled each from a melt, at 10 K/ps from 1,900 to 700 K, at no pressure. r²SCAN relaxed the cells to zero pressure, though a cube keeps a shear stress of about 1 GPa, and aged them: it put a vacancy (neutral, and +2) or a proton at each O, or a hydride beside each metal atom, relaxed, undid that and relaxed again, and kept any form that was over 0.04 eV lower with no O–O or metal–metal bond. A wider search can still find lower ones. A sputtered or ALD film isn't made so, and its structure may differ.", "known_errors": "At 14 sites of seven such defects in two compositions, r²SCAN's search was repeated with about twice the starts and paths. Two, of F and Cl in an O's place, found lower starts and hadn't ended. Of the others' 14 lowest barriers, eight stayed within 0.05 eV, and six fell, by 3 to 23%, so a lower hop is often missed. Converged again in cells four times as large, in r²SCAN at the lower cutoff, 13 barriers moved by 0.06 eV (root mean square; 4% of their mean), and one of them by about 20%. Another, which moves 26 atoms, didn't converge there. At the same structures, 94 r²SCAN barriers, none of them O₂'s, differed in VASP by 0.05 eV (root mean square; 4% of their mean), and the oxide ion's by 9%. Against the RPA at the same structures, 131 barriers of F, Cl, N₂ and the oxide ion differed by 8% in r²SCAN, 4% in HSE06, 5% in DD-PBE0 and 14% in HISS (root mean squares, over their mean of 1.3 eV). These defects' prefactors weren't tested, and nor was the harmonic approximation.", "lab_check": "We know of no measured barrier or rate that is surely this defect's, so these values are unchecked.", "cell": {"atoms": "In12 Ga36 Zn24 O96", "side_Å": 12.84, "film's_density_g/cm³": 5.48}, "site": "cell 8, site 149, an O that was chosen beside its cell's widest void", "charges": [{"charge": "0", "start": {"it_is": "an N₂ molecule", "bonds": ["N–N at 1.095 Å"], "its_anions": [{"atom": "N", "its_metals_(and_how_many_O_each_has)": "none", "Bader_charge_e": -0.07}, {"atom": "N", "its_metals_(and_how_many_O_each_has)": "none", "Bader_charge_e": -0.03}]}, "search": "12 relaxations at neighbouring places, 18 NEBs and 8 saddles, some of which may be the same", "hops": [{"hop": "N₂ moves to another place", "its_move_Å": 3.54, "saddles_on_the_way": 2, "film's_change": {"furthest_move": "N by 3.85 Å", "move_over_0.5_Å": "2 N, 5 O, 4 Ga and 2 Zn", "bonds_broken": "2 Ga–O and 5 Zn–O", "bonds_made": "6 Ga–O and 3 Zn–O"}, "saddle": {"its_unstable_mode_moves_most": "N", "bonds": ["N–N at 1.096 Å"], "its_anions": [{"atom": "N", "its_metals_(and_how_many_O_each_has)": "none", "Bader_charge_e": 0.0}, {"atom": "N", "its_metals_(and_how_many_O_each_has)": "none", "Bader_charge_e": -0.06}], "atoms_within_3.5_Å_of_the_moving_N_xyz": "N 0.00 0.00 0.00; N -0.47 0.66 -0.74; O -0.48 2.07 1.62; O -1.15 -1.85 -1.66; Ga 0.63 -1.64 -2.17; Ga 1.26 2.26 1.08; Zn -2.21 1.26 1.39; O 1.75 2.21 -0.72; Ga -2.37 -1.73 -0.22; O 2.02 -1.92 -0.99; O 1.26 0.04 -2.71; O -3.03 -0.07 0.29; O 2.34 1.05 1.91; O -1.63 -2.43 1.30; Ga 2.66 0.85 -1.73", "imaginary_wavenumber_cm⁻¹": 80}, "end": {"it_is": "an N₂ molecule", "bonds": ["N–N at 1.095 Å"], "its_anions": [{"atom": "N", "its_metals_(and_how_many_O_each_has)": "none", "Bader_charge_e": -0.05}, {"atom": "N", "its_metals_(and_how_many_O_each_has)": "none", "Bader_charge_e": -0.03}]}, "end_over_the_start_eV": {"r²SCAN": 1.27, "HSE06": 1.42, "DD-PBE0": 1.47, "HISS": 1.63, "HSE06, relaxed": 1.4}, "barrier_eV": {"r²SCAN": 1.66, "HSE06": 1.8, "DD-PBE0": 1.84, "HISS": 1.96, "HSE06, relaxed": 1.8}, "barrier's_range_across_methods": {"eV": 0.3, "percent_of_their_mean": 17}, "zero-point_change_eV": -0.02, "rates": {"100 °C": {"prefactor_THz": 9.1, "log10_of_the_rate_per_second": {"r²SCAN": -9.5, "HSE06": -11.4, "DD-PBE0": -11.9, "HISS": -13.6, "HSE06, relaxed": -11.3}, "range_in_decades": 4.1}, "250 °C": {"prefactor_THz": 8.2, "log10_of_the_rate_per_second": {"r²SCAN": -3.1, "HSE06": -4.4, "DD-PBE0": -4.8, "HISS": -6.0, "HSE06, relaxed": -4.4}, "range_in_decades": 2.9}, "400 °C": {"prefactor_THz": 7.8, "log10_of_the_rate_per_second": {"r²SCAN": 0.4, "HSE06": -0.6, "DD-PBE0": -0.9, "HISS": -1.8, "HSE06, relaxed": -0.6}, "range_in_decades": 2.2}}, "notes": ["Much of the cell rearranges on the way, so its barrier and prefactor may depend strongly on the cell's size."]}], "barriers_of_the_other_hops_that_were_found,_in_r²SCAN_at_the_lower_cutoff_eV": [2.1]}], "note_on_the_runs": "A run of rough relaxations has up to four, with the time of all and the steps of the longest.", "run_times": ["rough r²SCAN relaxations of a search, in our DFT code, 3 runs (170 atoms): 1,019 to 1,449 s each on 4 vCPUs (Intel Xeon).", "rough r²SCAN bands, with their saddles and descents, in our DFT code, 18 runs (170 atoms): 299 to 3,374 s each on 4 vCPUs (AMD EPYC, Intel Xeon).", "r²SCAN saddle search and single point, in our DFT code (170 atoms): 529 s on 8 vCPUs (Intel Xeon).", "single points in HSE06, DD-PBE0, HISS, with the search for lower states, in our DFT code, 2 runs (170 atoms): 946 to 1,319 s each on 16 vCPUs (Intel Xeon).", "HSE06 saddle search and single point, in our DFT code (170 atoms): 605 s on 16 vCPUs (AMD EPYC).", "r²SCAN relaxation and single point, in our DFT code (170 atoms): 164 s on 8 vCPUs (AMD EPYC).", "HSE06 relaxation and single point, in our DFT code (170 atoms): 992 s on 16 vCPUs (Intel Xeon).", "the whole cell's rough r²SCAN force constants, by finite differences, in our DFT code, 2 runs (170 atoms): 20,750 to 23,235 s each on 4 vCPUs (Intel Xeon)."]}